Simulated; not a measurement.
{"what": "One Ar atom of 50 eV hits hydroxylated monoclinic HfO₂(-111), with 2.3 terminal OH and 2.3 bridging OH per nm², after 3.1 exchanges per nm² of OH for Cl, along the normal, as an ion from a plasma would", "aimed_at": "a point 0.1 Å from the highest Hf atom", "series": "Other records change one of the energy, the projectile, the angle, the aim and the surface.", "method": "Born–Oppenheimer dynamics on r²SCAN forces from plane-wave PAW DFT in VASP, at a cutoff of 400 eV, with the PAW files H_GW, O_GW_new, Hf_sv_GW, Cl_h and Ar_GW, the Γ point, Gaussian smearing of 0.08 eV and no dipole correction. Our script moved the atoms by velocity Verlet, with a varying time step. The slab was relaxed in r²SCAN, to forces of 0.04 eV/Å, and starts at rest, with no thermal or zero-point motion. The Ar arrives as a neutral atom with 50 eV far from the surface, and stands for an ion that has been neutralised on its way in. The atoms at the slab's back are on weak springs, with friction and a mass of at least 16 daltons, so that they take up the shock as a deep solid would. Atoms over 4.6 Å to the side of the first contact have a weaker friction, which takes up what would have spread sideways, unless the projectile has touched them or they're off their sites. Spin-polarised states are tried as atoms come loose. They're also tried every 70 steps while a bond is broken. If a trial's state is lower, and the atom or group that gains the moment is loose, that gets the difference back as motion, having been pulled back by too high a state. Otherwise the difference is lost. Whatever comes clear of the slab is taken out of the cell, and its energy is corrected for the rest of its way by calculating it and the slab apart. The run ends 60 fs after the last atom had 1 eV or was on its way out, or at a limit of time or steps. It goes on for up to 510 fs after the hardest collision while a halogen, or a projectile heavier than He, is driven in and most of the energy is potential, since it may then rebound. If a bond has changed, an atom other than H is over 2 Å from its place, or the slab has gained or lost an atom, it's then relaxed with its back held, which is a sudden quench.", "surface": "The slab was cut from the bulk crystal, with 3 trilayers, of which the lowest is held. Water was split on it, at places that were sought with the learned potential PET-MAD and ranked in r²SCAN+rVV10. Its back has the same ending, which is held too. A terminal OH can lean over to bridge two Hf at almost no change of energy, so an adsorbate can move it. On the like face of ZrO₂ every OH is bridging. The modified layer is the lowest of 5,611 structures that a search on learned potentials tried, of which r²SCAN+rVV10 in our DFT code relaxed and ranked the best. It needn't be the form that a plasma leaves. For this impact it was thickened by 3.2 Å of its crystal. The cell is Hf₄₈Cl₄O₉₈H₈, over 131 Å², and 14.2 Å thick. Here only 39 atoms count as its back, and the rest are free. Before the impact, as judged by distance, 4 of the cell's 4 Cl atoms are already bonded to the host.", "known_errors": "This is one trajectory, and no yield or mean. The first collision changes smoothly with the aim and the energy, but what leaves and what damage stays can change wholly with a shift of a few tenths of an Å, as a real surface's vibrations would bring. The surface is undamaged, where one under a plasma is soon disordered. The electrons stay in their ground state, so an ion's neutralisation energy and any heating of the electrons are left out. Along the part of its path that lies no more than 1 Å outside the slab, Lindhard and Scharff's formula puts the projectile's loss to them at 2.2 eV (4% of its energy), which is only a rough guide for so slow an atom, and ignores the slab's gap, which should lessen it. The usual cells' sizes and frictions were tested with the learned potential NEP89 and a ZBL repulsion, on 780 impacts of Ar at 25 to 75 eV on 13 surfaces, against cells of about 800 to 1,500 atoms, which for the amorphous ones were wider but no deeper. The projectile's fate was the same in 97%, and the energy that it kept differed by a mean 0.4% of the impact's. Where either cell lost an atom off its top, both lost as many in about 70%. The counts of broken bonds differed by 28% of their mean. This sort of impact hasn't been checked against measurements.", "doubts": ["Some of these results are doubtful; see the notes after them."], "depths": "Depths count down from the host's top, which is the highest atom of its own elements in the slab at rest, outside any loose molecule, and are negative above that. Bonds are judged by distance.", "first_atoms_near_the_line_of_flight_in_r²SCAN": [{"atom": "O", "depth_Å": 0.0, "off_the_line_by_Å": 1.87, "bonded_to": "2 Hf and 1 H", "its_shortest_bond_Å": 0.97, "Bader_charge_e": -1.34}, {"atom": "Hf", "depth_Å": 0.96, "off_the_line_by_Å": 0.1, "bonded_to": "1 Cl and 6 O", "its_shortest_bond_Å": 2.02, "Bader_charge_e": 2.67}, {"atom": "O", "depth_Å": 2.53, "off_the_line_by_Å": 1.22, "bonded_to": "3 Hf", "its_shortest_bond_Å": 2.02, "Bader_charge_e": -1.28}, {"atom": "O", "depth_Å": 2.26, "off_the_line_by_Å": 1.78, "bonded_to": "4 Hf", "its_shortest_bond_Å": 2.13, "Bader_charge_e": -1.34}], "outcome_in_r²SCAN": "The Ar is reflected, and keeps 21.74 eV (43.5% of its energy). Nothing else leaves within 421 fs. Once relaxed, atoms of the slab that have moved by over 1 Å: 1 Cl and 1 H (the deepest began 0.8 Å above the host's top). The furthest move is 1.64 Å. Bonds between its remaining atoms that are broken: 2 Hf–Cl. New ones: none. That is only a rearrangement, within 0.2 eV of the untouched slab's energy.", "the_trajectory_in_r²SCAN": {"fs": 421, "steps": 297, "the_projectile's_greatest_depth_Å": -0.34, "its_closest_approaches_Å": {"Cl": 2.45, "H": 2.25, "Hf": 1.38, "O": 2.01}, "what_came_clear": [{"what": "Ar", "through": "the top", "clear_after_fs": 56, "kinetic_energy_far_away_eV": 21.74, "degrees_from_the_normal": 19, "turned_by_degrees": 161, "cost_of_the_rest_of_its_way_when_taken_out_eV": 0.03}], "greatest_kinetic_energy_of_one_of_the_slab's_atoms_eV": {"O": {"in_the_trajectory": 4.03, "from_a_head-on_collision_of_two_free_atoms": 40.84}, "Hf": {"in_the_trajectory": 24.33, "from_a_head-on_collision_of_two_free_atoms": 29.89}, "H": {"in_the_trajectory": 0.38, "from_a_head-on_collision_of_two_free_atoms": 4.8}, "Cl": {"in_the_trajectory": 0.62, "from_a_head-on_collision_of_two_free_atoms": 49.82}}, "where_the_energy_is_at_the_end_eV": {"the_motion_of_all_that_left": 21.74, "the_motion_of_all_that_stayed": 8.57, "potential_energy": 12.21, "taken_up_by_friction": 9.09, "lost_by_the_total's_error": -1.61}, "some_steps": {"columns": ["fs", "the projectile's depth, Å", "its kinetic energy, eV", "its nearest atom, Å", "the slab's kinetic energy, eV", "the potential energy, eV"], "rows": [[0.8, -3.67, 50.02, "H 3.66", 0.0, -0.02], [5.0, -3.02, 49.99, "H 3.17", 0.0, 0.02], [9.2, -2.37, 49.73, "H 2.74", 0.0, 0.28], [13.4, -1.72, 48.82, "H 2.41", 0.02, 1.17], [17.7, -1.07, 44.87, "Hf 2.04", 0.18, 4.91], [23.6, -0.38, 6.09, "Hf 1.39", 5.0, 39.25], [24.6, -0.34, 1.49, "Hf 1.38", 8.35, 40.55], [33.2, -0.89, 20.57, "Hf 2.36", 25.74, 3.99], [39.6, -1.51, 21.59, "O 2.83", 23.72, 5.07], [45.9, -2.12, 21.77, "O 3.18", 22.23, 6.38], [52.3, -2.74, 21.78, "O 3.55", 20.77, 7.84], [92.9, null, null, null, 10.43, 18.21], [416.9, null, null, null, 8.51, 12.4]]}}, "the_hardest_collision": {"about": "The step with the greatest force on the projectile, before anything had left. Its potential energy counts from the slab at rest and the projectile far away, and is a single point in each method on r²SCAN's structures.", "fs": 24.6, "depth_Å": -0.34, "nearest_atom": "Hf", "distance_Å": 1.38, "r²SCAN_force_eV_per_Å": 145.0, "the_projectile's_kinetic_energy_eV": 1.49, "potential_energy_eV": {"r²SCAN": 40.55, "r²SCAN+rVV10": 40.36, "PBEsol": 39.4, "RPBE": 41.43}, "the_methods'_spread": "2.03 eV, which is 4% of the impact's energy"}, "afterwards": {"about": "The slab was relaxed in r²SCAN to forces of 0.07 eV/Å, which can leave a few tenths of an eV of strain. The lasting energy is that of this slab, and of each atom or group that was taken out, relaxed and at rest, over the untouched slab's and the free projectile's. The other methods' are single points on r²SCAN's structures.", "lasting_energy_eV (negative is downhill)": {"r²SCAN": 0.12, "r²SCAN+rVV10": 0.14, "PBEsol": 0.13, "RPBE": 0.12}, "methods_on_its_sign": "too near zero to tell", "starting_places_with_no_like_atom_within_1_Å": "1 Cl and 1 H", "the_furthest_moves_of_over_1_Å": ["Cl from -2.35 -0.47 0.85 to -3.24 -1.82 1.11", "H from 2.20 5.76 0.75 to 2.73 7.00 0.61"]}, "starting_structure": {"about": "36 atoms at and beneath the first contact, relaxed in r²SCAN. All places are in Cartesian Å, with x and y from the aim, and z from the host's top. The line of flight crosses x = y = 0 at z = -0.96.", "cell": [[11.87, 0.0, 0.0], [-4.945, 11.033, 0.0], [0.0, 0.0, 28.2]], "r²SCAN_gap_on_these_k-points_eV": 4.37, "atoms": ["Cl -2.35 -0.47 0.85", "Cl 3.00 -4.05 0.83", "Cl 3.70 3.34 0.82", "H 1.56 -1.59 0.77", "Cl -3.97 2.72 0.57", "O 1.58 -1.00 0.00", "O -1.10 1.85 -0.63", "O 4.50 -1.82 -0.62", "O -0.33 5.34 -0.84", "O -0.95 -2.04 -0.90", "Hf -0.09 -0.03 -0.96", "O 1.33 1.59 -0.97", "Hf 0.11 3.38 -1.34", "Hf -0.55 -3.99 -1.37", "Hf -3.02 -1.52 -1.41", "Hf 3.22 2.16 -1.43", "O -4.18 0.30 -1.45", "O 1.41 -3.39 -1.61", "O 2.05 3.97 -1.61", "Hf 2.70 -1.81 -1.65", "Hf -2.88 1.84 -1.67", "O 3.60 0.16 -2.04", "O -2.00 3.84 -2.04", "O -2.67 -3.52 -2.05", "O -1.78 0.05 -2.26", "O 0.98 -0.73 -2.53", "O 0.05 2.97 -3.28", "O 2.82 2.10 -3.62", "O -3.45 -1.57 -3.61", "O -2.67 1.95 -3.80", "O 2.95 -1.72 -3.81", "O -1.03 -1.85 -4.34", "Hf -2.16 -0.04 -4.43", "Hf 0.90 -1.23 -4.53", "O -0.21 0.56 -4.66", "Hf 1.05 2.14 -4.86"]}, "notes_on_the_results": {"doubts": ["The total energy rose by up to 1.61 eV (3% of the impact's energy)."]}, "run_times": ["r²SCAN relaxation in VASP (158 atoms): 2,559 s on 32 vCPUs (AMD EPYC).", "single points of a free atom or molecule in VASP, in several spin states (r²SCAN) (1 atoms): 32 s on 16 vCPUs (AMD EPYC).", "a leg of a r²SCAN trajectory in VASP, 6 runs (159 atoms): 3,481 to 7,436 s each on 32 vCPUs (AMD EPYC, Intel Xeon).", "r²SCAN relaxation in VASP, after an impact (158 atoms): 2,828 s on 32 vCPUs (Intel Xeon).", "single points in VASP (r²SCAN, r²SCAN+rVV10, PBEsol, RPBE), 3 runs (158 to 159 atoms): 600 to 769 s each on 32 vCPUs (AMD EPYC, Intel Xeon).", "single points of a free atom or molecule in VASP, in several spin states (r²SCAN, r²SCAN+rVV10, PBEsol, RPBE) (1 atoms): 54 s on 16 vCPUs (AMD EPYC).", "r²SCAN single point in VASP, with Bader's charges by critic2 (158 atoms): 491 s on 32 vCPUs (AMD EPYC)."]}